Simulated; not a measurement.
{"formula": "KSr3Br7", "space_group": "Cmcm", "property": "Bader charges", "method": {"name": "r²SCAN+rVV10, with Bader's analysis of the density", "program": "our DFT code", "known_error": "In our tests on over 100 crystals, our DFT code's and VASP's mean charges of an element differed by 0.01 e in the median, and by about 0.3 e at most, in perchlorates, where our DFT code's match a calculation with all the electrons."}, "notes": ["A Bader charge is not an oxidation state: in a salt it's usually smaller, and in an alloy it also counts how the atoms share the space.", "Our own script averages the atoms' charges, and gives any maximum of the density on a bond between two like atoms of a non-metal or metalloid to those atoms.", "The remaining notes are on the crystal's structure and ground state.", "The gap of a halide in r²SCAN+rVV10 is typically 25 to 35% too narrow, by our tests."], "structure": {"cell": {"a": 10.826, "b": 14.676, "c": 10.011}, "sites": [["K", "4a", 0, 0, 0], ["Sr", "4b", 0, 0.5, 0], ["Sr", "8g", 0.2288, 0.2374, 0.25], ["Br", "4c", 0, 0.1225, 0.25], ["Br", "4c", 0, 0.3765, 0.25], ["Br", "4c", 0, 0.6471, 0.25], ["Br", "16h", 0.2466, 0.1243, 0.5185]], "relaxed_in": "r²SCAN+rVV10", "starting_structure": "a guess, made by putting other elements into a known structure and scaling its cell"}, "values": {"mean_charges_e": {"K": 0.84, "Sr": 1.62, "Br": -0.81}, "mean_basin_volumes_Å3": {"K": 21.2, "Sr": 20.3, "Br": 41.1}}, "ground_state": {"method": "r²SCAN+rVV10", "program": "our DFT code", "energy_above_hull_meV_per_atom": 84, "magnetic_order": "none"}, "notes_on_the_results": {"notes": ["The basins leave out 7% of the cell, where the density is under 0.001 electrons per bohr³."]}, "run_times": {"this_property": ["Our DFT code, r²SCAN+rVV10 single point with Bader charges (22 atoms, 48 k-points): 33 s on 16 vCPUs (Intel Xeon)."]}}